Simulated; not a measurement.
{"formula": "InCr3S5", "space_group": "C2/m", "property": "a calculation that gave no result", "of": {"calculation": "the electrons' response", "settings": {"functional": "hse06"}}, "method": {"name": "the electrons' response in HSE06, for the crystal as relaxed in r²SCAN", "program": "dft"}, "notes": ["The remaining notes are on the crystal's structure and ground state.", "r²SCAN can choose the wrong magnetic order, or give one to a crystal that really has none."], "caution": "The crystal's structure or ground state is in some doubt; see the notes after the results.", "structure": {"cell": {"a": 19.38, "b": 3.485, "c": 12.017, "beta": 121.88}, "sites": [["In", "4i", 0.2283, 0, 0.3116], ["Cr", "2a", 0, 0, 0], ["Cr", "2c", 0, 0, 0.5], ["Cr", "4i", 0.3362, 0, 0.1127], ["Cr", "4i", 0.4869, 0, 0.728], ["S", "4i", 0.0768, 0, 0.8939], ["S", "4i", 0.0899, 0, 0.4158], ["S", "4i", 0.2456, 0, 0.8821], ["S", "4i", 0.4195, 0, 0.8466], ["S", "4i", 0.4219, 0, 0.3503]], "relaxed_in": "r²SCAN", "starting_structure": "a guess, made by putting other elements into another crystal's structure, and relaxing or resizing it with learned potentials"}, "ground_state": {"method": "r²SCAN", "program": "dft", "energy_above_hull_meV_per_atom": 2, "magnetic_order": "antiferromagnetic"}, "notes_on_the_results": {"notes": ["It was stopped before it finished.", "The remaining notes are on the crystal's structure and ground state.", "In its magnetic order, a distortion shifts atoms by up to 0.04 Å, which is averaged out in the structure that is given.", "Without a U, the gap in r²SCAN of a compound with moments on an open d shell can be several times too narrow."]}, "run_times": {"this_calculation": ["HSE06 single point (36 atoms, 20 k-points, spin-polarised): 4.6 min on 16 vCPUs (Intel Xeon).", "HSE06 DFPT permittivity and Born charges with their ground state, unfinished (36 atoms, 20 k-points, spin-polarised): 10 h on 32 vCPUs (Intel Xeon).", "Together these used 321 vCPU-hours."]}}